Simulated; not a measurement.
{"material": "amorphous Al₅₇Si₂₅Y₁₈ oxide", "family": "silicate, aluminate and oxynitride glasses", "design": {"Al": 57, "Mg": 0, "Sr": 0, "La": 0, "Y": 18, "Sc": 0, "Ta": 0, "Ti": 0, "nitrogen": 0}, "nominal_atomic_percent": {"Al": 21.71, "Si": 9.52, "Y": 6.86, "O": 61.91}, "method": "One small cell of this glass, which a learned potential quenched from the melt. r²SCAN in the DFT code relaxed the atoms without spin, in a cell whose volume the potential had set, and HSE06 was run on the result. A gap lies between a cell's highest filled and lowest empty levels at Γ, so tail and defect states count. The formation energy is from the elements' crystals and O₂ and N₂ molecules, with no correction. The quench is many orders of magnitude faster than any real melt's, and the glass has no hydrogen or pores, so a deposited film may be denser or lighter. This composition may crystallise or unmix when it is really melted.", "check_against_measurements": "None of these values has been checked against measurements.", "atoms_in_the_cell": {"Al": 18, "O": 50, "Si": 7, "Y": 6}, "shows_crystalline_order": false, "formation_energy_ev_per_atom": -3.206, "r2scan_gap_ev": 4.049, "hse06_gap_ev": 5.147, "relaxation": {"converged": true, "steps": 6, "energy_change_ev": -0.086, "largest_force_left_ev_per_angstrom": 0.047}, "structure_from_the_learned_potential": {"cubic_cell_side_angstrom": 10.073, "positions_angstrom": {"Al": [[6.787, 8.118, 6.124], [6.896, 0.56, 3.009], [7.471, 6.155, 8.303], [1.31, 8.502, 3.06], [7.88, 2.188, 8.188], [9.565, 6.934, 0.725], [2.983, 1.875, 0.35], [8.836, 9.092, 8.197], [9.187, 6.397, 3.975], [7.848, 4.286, 6.025], [8.112, 0.053, 0.588], [4.888, 0.8, 8.18], [6.938, 1.477, 5.757], [3.756, 6.553, 2.613], [8.783, 9.142, 4.841], [0.83, 9.499, 0.15], [3.692, 8.912, 0.135], [5.835, 8.211, 2.397]], "O": [[0.687, 5.598, 4.512], [9.094, 8.543, 9.967], [6.067, 4.276, 5.996], [9.622, 9.279, 6.453], [6.955, 4.141, 1.877], [2.608, 7.44, 3.819], [6.514, 2.066, 4.123], [5.576, 9.555, 3.546], [2.796, 3.283, 6.981], [9.211, 3.506, 0.879], [10.044, 8.175, 4.052], [7.202, 9.819, 5.892], [4.274, 2.06, 9.257], [9.605, 2.699, 8.553], [3.222, 2.058, 2.05], [5.077, 7.97, 5.962], [9.937, 0.915, 0.569], [7.646, 7.835, 7.704], [5.716, 5.944, 8.221], [3.044, 1.937, 4.615], [4.22, 8.178, 1.625], [2.762, 7.615, 9.463], [9.115, 6.31, 2.248], [0.769, 2.33, 3.155], [2.326, 8.734, 6.456], [0.673, 9.49, 8.464], [7.124, 9.039, 1.611], [0.962, 8.22, 1.375], [0.711, 5.987, 9.719], [2.503, 0.142, 0.245], [5.52, 6.564, 2.956], [1.336, 1.127, 6.488], [1.607, 2.874, 9.935], [7.88, 7.488, 4.882], [2.126, 10.043, 3.364], [2.883, 5.76, 1.355], [4.768, 9.285, 8.877], [7.095, 3.473, 9.26], [8.516, 0.466, 3.811], [7.992, 0.483, 8.867], [8.215, 4.707, 4.354], [8.619, 5.218, 7.288], [7.515, 1.424, 1.586], [6.189, 1.759, 7.427], [8.243, 2.554, 6.36], [3.945, 0.85, 6.658], [2.451, 5.962, 6.33], [3.004, 5.182, 8.801], [3.488, 5.199, 3.935], [8.073, 5.801, 9.97]], "Si": [[2.201, 1.645, 3.214], [0.063, 2.461, 10.064], [2.337, 6.104, 9.98], [7.74, 4.271, 0.492], [1.094, 9.638, 6.904], [2.752, 1.891, 6.213], [2.238, 5.935, 4.727]], "Y": [[5.802, 4.484, 3.776], [3.843, 9.428, 4.874], [3.89, 7.163, 7.565], [8.749, 2.76, 3.061], [4.94, 3.897, 7.97], [1.056, 4.511, 7.792]]}}, "structure_relaxed_by_dft": {"cubic_cell_side_angstrom": 10.073, "positions_angstrom": {"Al": [[6.787, 8.161, 6.123], [6.897, 0.546, 2.985], [7.467, 6.159, 8.3], [1.303, 8.49, 3.056], [7.896, 2.215, 8.179], [9.538, 6.938, 0.729], [2.996, 1.868, 0.371], [8.823, 9.108, 8.198], [9.181, 6.396, 3.977], [7.834, 4.3, 6.019], [8.108, 0.071, 0.589], [4.894, 0.8, 8.202], [6.92, 1.511, 5.758], [3.768, 6.547, 2.609], [8.794, 9.15, 4.821], [0.839, 9.503, 0.162], [3.706, 8.9, 0.14], [5.852, 8.196, 2.408]], "O": [[0.684, 5.588, 4.501], [9.068, 8.56, 9.976], [6.05, 4.264, 5.991], [9.609, 9.293, 6.454], [6.934, 4.164, 1.849], [2.611, 7.425, 3.811], [6.526, 2.073, 4.11], [5.571, 9.55, 3.555], [2.804, 3.26, 6.966], [9.215, 3.503, 0.875], [10.053, 8.158, 4.065], [7.194, 9.856, 5.888], [4.282, 2.062, 9.279], [9.628, 2.709, 8.55], [3.249, 2.045, 2.071], [5.074, 7.988, 5.98], [9.937, 0.919, 0.582], [7.632, 7.844, 7.709], [5.708, 5.939, 8.215], [3.055, 1.875, 4.628], [4.244, 8.162, 1.618], [2.776, 7.608, 9.467], [9.106, 6.339, 2.256], [0.785, 2.325, 3.186], [2.313, 8.717, 6.462], [0.667, 9.468, 8.474], [7.122, 9.074, 1.638], [0.946, 8.212, 1.374], [0.707, 6.001, 9.72], [2.515, 0.134, 0.255], [5.522, 6.558, 2.994], [1.345, 1.107, 6.497], [1.619, 2.862, 9.964], [7.872, 7.521, 4.883], [2.116, 10.028, 3.345], [2.88, 5.76, 1.351], [4.774, 9.279, 8.878], [7.106, 3.506, 9.235], [8.528, 0.456, 3.773], [7.991, 0.509, 8.862], [8.184, 4.709, 4.346], [8.607, 5.241, 7.267], [7.51, 1.444, 1.576], [6.174, 1.791, 7.437], [8.227, 2.578, 6.368], [3.95, 0.824, 6.675], [2.476, 5.939, 6.308], [2.977, 5.184, 8.8], [3.478, 5.172, 3.917], [8.077, 5.814, 9.962]], "Si": [[2.203, 1.623, 3.22], [0.073, 2.457, 10.063], [2.325, 6.114, 9.991], [7.749, 4.282, 0.485], [1.082, 9.622, 6.91], [2.762, 1.856, 6.227], [2.236, 5.92, 4.703]], "Y": [[5.801, 4.447, 3.763], [3.831, 9.416, 4.856], [3.876, 7.176, 7.559], [8.758, 2.729, 3.059], [4.959, 3.898, 7.972], [1.092, 4.512, 7.771]]}}, "run_times": ["a learned potential's quench at 7 K/ps in LAMMPS, 4 melts to a run, 4 runs (399 atoms): 4,275 to 4,366 s each on 4 vCPUs (AMD EPYC).", "a learned potential's quench of 6 small cells in LAMMPS (79 atoms): 254 s on 4 vCPUs (AMD EPYC).", "r²SCAN relaxation, 6 runs (79 to 81 atoms): 23 to 87 s each on 16 vCPUs (Intel Xeon).", "r²SCAN single point, 6 runs (79 to 81 atoms): 6 to 14 s each on 16 vCPUs (AMD EPYC, Intel Xeon).", "HSE06 single point, 6 runs (79 to 81 atoms): 16 to 29 s each on 16 vCPUs (AMD EPYC, Intel Xeon)."]}